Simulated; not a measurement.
{"material": "amorphous Mg₄₃Si₃₁Al₂₆ oxide", "family": "silicate, aluminate and oxynitride glasses", "design": {"Al": 26, "Mg": 43, "Sr": 0, "La": 0, "Y": 0, "Sc": 0, "Ta": 0, "Ti": 0, "nitrogen": 0}, "nominal_atomic_percent": {"Mg": 17.62, "Si": 12.71, "Al": 10.66, "O": 59.02}, "method": "One small cell of this glass, which a learned potential quenched from the melt. r²SCAN in the DFT code relaxed the atoms without spin, in a cell whose volume the potential had set, and HSE06 was run on the result. A gap lies between a cell's highest filled and lowest empty levels at Γ, so tail and defect states count. The formation energy is from the elements' crystals and O₂ and N₂ molecules, with no correction. The quench is many orders of magnitude faster than any real melt's, and the glass has no hydrogen or pores, so a deposited film may be denser or lighter. This composition may crystallise or unmix when it is really melted.", "check_against_measurements": "None of these values has been checked against measurements.", "atoms_in_the_cell": {"Al": 8, "Mg": 14, "O": 46, "Si": 10}, "shows_crystalline_order": false, "formation_energy_ev_per_atom": -2.972, "r2scan_gap_ev": 4.175, "hse06_gap_ev": 5.252, "relaxation": {"converged": true, "steps": 5, "energy_change_ev": -0.059, "largest_force_left_ev_per_angstrom": 0.057}, "structure_from_the_learned_potential": {"cubic_cell_side_angstrom": 9.871, "positions_angstrom": {"Al": [[8.672, 2.868, 1.019], [0.944, 3.563, 3.352], [9.599, 9.17, 7.394], [2.184, 9.119, 8.621], [7.481, 8.597, 5.291], [7.978, 4.424, 3.589], [8.901, 8.904, 2.355], [0.387, 6.53, 3.777]], "Mg": [[5.582, 1.726, 1.811], [4.11, 6.97, 8.858], [6.093, 3.949, 8.309], [9.141, 2.808, 6.28], [3.783, 8.443, 1.434], [5.659, 6.443, 3.661], [4.43, 0.916, 9.046], [4.814, 8.397, 6.437], [7.457, 1.398, 3.667], [5.568, 2.62, 5.518], [6.477, 5.722, 0.631], [0.604, 7.355, 0.356], [3.773, 0.814, 4.177], [7.898, 6.099, 6.337]], "O": [[6.739, 5.226, 2.614], [3.436, 2.172, 5.629], [0.072, 2.404, 9.805], [9.737, 5.754, 9.512], [1.438, 9.262, 6.799], [1.809, 2.266, 2.663], [7.72, 3.99, 9.812], [5.405, 4.337, 6.482], [5.485, 1.588, 3.779], [8.755, 4.417, 7.283], [8.07, 9.377, 3.857], [7.69, 8.596, 1.176], [8.895, 5.665, 4.492], [4.13, 6.619, 6.915], [4.103, 5.249, 4.466], [1.334, 0.284, 4.372], [3.958, 9.073, 8.12], [5.245, 0.006, 0.887], [7.514, 1.848, 1.781], [2.414, 3.602, 9.556], [2.376, 0.979, 9.216], [4.715, 5.04, 9.492], [2.556, 7.774, 9.865], [3.538, 9.0, 5.135], [6.401, 9.738, 6.153], [6.128, 1.992, 7.604], [8.62, 0.862, 7.154], [4.757, 2.577, 0.259], [8.66, 8.033, 6.463], [7.687, 3.061, 4.764], [1.662, 5.25, 3.286], [6.82, 9.529, 8.732], [5.551, 7.474, 0.289], [0.907, 3.186, 5.079], [1.34, 7.484, 4.838], [2.967, 0.011, 2.437], [7.174, 5.939, 8.437], [0.372, 8.835, 8.951], [6.412, 7.226, 5.219], [1.267, 2.489, 7.428], [0.006, 7.424, 2.332], [3.928, 6.878, 2.624], [3.659, 4.332, 1.956], [2.703, 4.495, 6.534], [9.278, 3.756, 2.508], [0.206, 0.254, 1.978]], "Si": [[2.164, 3.014, 6.143], [6.394, 8.866, 0.303], [8.538, 5.06, 8.769], [7.013, 0.649, 7.463], [3.283, 5.476, 3.035], [1.532, 0.671, 2.747], [1.939, 8.896, 5.266], [1.481, 2.344, 9.075], [4.101, 5.222, 6.154], [3.835, 3.899, 0.384]]}}, "structure_relaxed_by_dft": {"cubic_cell_side_angstrom": 9.871, "positions_angstrom": {"Al": [[8.655, 2.851, 1.013], [0.94, 3.557, 3.339], [9.61, 9.172, 7.402], [2.184, 9.125, 8.618], [7.498, 8.603, 5.286], [7.991, 4.438, 3.59], [8.916, 8.913, 2.355], [0.401, 6.542, 3.787]], "Mg": [[5.561, 1.71, 1.795], [4.117, 6.972, 8.852], [6.077, 3.907, 8.34], [9.14, 2.813, 6.287], [3.775, 8.436, 1.418], [5.667, 6.462, 3.659], [4.426, 0.918, 9.028], [4.809, 8.405, 6.418], [7.434, 1.403, 3.663], [5.551, 2.611, 5.511], [6.476, 5.744, 0.634], [0.615, 7.32, 0.343], [3.742, 0.841, 4.173], [7.935, 6.124, 6.371]], "O": [[6.76, 5.256, 2.615], [3.412, 2.18, 5.641], [0.064, 2.393, 9.797], [9.728, 5.724, 9.52], [1.444, 9.276, 6.797], [1.83, 2.261, 2.679], [7.696, 3.977, 9.816], [5.377, 4.298, 6.511], [5.46, 1.598, 3.767], [8.721, 4.393, 7.297], [8.089, 9.395, 3.859], [7.683, 8.587, 1.196], [8.915, 5.665, 4.503], [4.147, 6.615, 6.906], [4.13, 5.236, 4.472], [1.338, 0.276, 4.35], [3.965, 9.075, 8.109], [5.254, 0.013, 0.841], [7.487, 1.846, 1.779], [2.4, 3.616, 9.576], [2.379, 0.995, 9.205], [4.702, 5.044, 9.498], [2.559, 7.776, 9.853], [3.539, 9.021, 5.129], [6.406, 9.744, 6.142], [6.115, 1.95, 7.64], [8.624, 0.873, 7.14], [4.758, 2.59, 0.245], [8.669, 8.043, 6.461], [7.678, 3.062, 4.765], [1.672, 5.242, 3.285], [6.877, 9.478, 8.715], [5.546, 7.483, 0.294], [0.889, 3.18, 5.073], [1.356, 7.488, 4.848], [2.974, 0.017, 2.417], [7.191, 5.949, 8.447], [0.381, 8.832, 8.958], [6.426, 7.232, 5.224], [1.249, 2.513, 7.432], [0.013, 7.427, 2.334], [3.937, 6.875, 2.63], [3.679, 4.32, 1.972], [2.673, 4.514, 6.532], [9.272, 3.739, 2.506], [0.202, 0.276, 1.961]], "Si": [[2.142, 3.03, 6.141], [6.409, 8.862, 0.297], [8.526, 5.043, 8.779], [7.025, 0.626, 7.462], [3.297, 5.47, 3.052], [1.534, 0.666, 2.732], [1.939, 8.911, 5.267], [1.478, 2.353, 9.08], [4.091, 5.209, 6.165], [3.831, 3.903, 0.392]]}}, "run_times": ["a learned potential's quench at 7 K/ps in LAMMPS, 4 melts to a run, 4 runs (398 to 400 atoms): 4,101 to 4,586 s each on 4 vCPUs (AMD EPYC).", "a learned potential's quench of 6 small cells in LAMMPS (78 atoms): 220 s on 4 vCPUs (AMD EPYC).", "r²SCAN relaxation, 6 runs (78 to 83 atoms): 15 to 30 s each on 16 vCPUs (AMD EPYC, Intel Xeon).", "r²SCAN single point, 6 runs (78 to 83 atoms): 6 to 9 s each on 16 vCPUs (AMD EPYC, Intel Xeon).", "HSE06 single point, 6 runs (78 to 83 atoms): 14 to 29 s each on 16 vCPUs (AMD EPYC, Intel Xeon)."]}